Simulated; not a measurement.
{"series": "Ordered monolayers: R = 12,12,12-trifluorododecyl; bare Ta(110); 3.26 molecules per nm²", "what_changes": "the head", "about": "These values are gathered from the members' own records, and the series may have further members that aren't given here. A pair of members is compared in the methods that have both. The methods disagree on it if two put it in opposite orders, each by more than any stated margin, and it's otherwise too close to tell if one is within that margin. Signs are counted likewise. A percentage is null where the mean size is within the margin. Agreement between methods doesn't show that they're right.", "quantities": [{"quantity": "the energy of the equation, per molecule, in eV", "methods_and_checks": ["Plane-wave PAW DFT in VASP 6.6.1, at 0 K with no vibrations. rev-vdW-DF2 relaxed the structures, and r²SCAN+rVV10, optB88-vdW and BEEF-vdW are single points on those. These calculations missed our marks against measured monolayers, as their changes of work function are off by 69 to 87%, mostly too negative, and their energies are unchecked. A second, harder search of 55 random layers found a packing over 0.1 eV lower for 3 of them, by up to 0.3 eV (16%). It moved their changes of work function, which depend strongly on the packing, by about 0.14 eV (12%) on average, and by up to 1.6 eV."], "members": [{"member": "R–COOH → RCOO* + ½ H₂", "note": "A carboxylate has bent over, and binds through its carbon too, with two single C–O bonds. Its dipole is unlike the upright form's.", "rev-vdW-DF2": -4.71, "r²SCAN+rVV10": -5.13, "optB88-vdW": -5.16, "BEEF-vdW": -4.11}, {"member": "R–PO(OH)₂ → RPO₃H* + ½ H₂", "rev-vdW-DF2": -4.31, "r²SCAN+rVV10": -4.71, "optB88-vdW": -4.81, "BEEF-vdW": -3.66}, {"member": "R–SH → RS* + ½ H₂", "rev-vdW-DF2": -3.96, "r²SCAN+rVV10": -4.32, "optB88-vdW": -4.27, "BEEF-vdW": -3.59}], "agreement": {"margin": 0.1, "all methods": {"on_each_member's_sign": {"agree": 3, "disagree": 0}, "on_each_pair's_order": {"agree": 2, "disagree": 0, "too_close_to_tell": 1}}, "r²SCAN+rVV10 against rev-vdW-DF2": {"on_each_member's_sign": {"agree": 3, "disagree": 0}, "on_each_pair's_order": {"agree": 3, "disagree": 0}, "mean_difference": -0.393, "mean_absolute_difference_as_percent_of_the_mean_size": 9.1, "mean_absolute_difference_in_changes_between_members_as_percent_of_their_mean_size": 8.0}, "optB88-vdW against rev-vdW-DF2": {"on_each_member's_sign": {"agree": 3, "disagree": 0}, "on_each_pair's_order": {"agree": 3, "disagree": 0}, "mean_difference": -0.42, "mean_absolute_difference_as_percent_of_the_mean_size": 9.7, "mean_absolute_difference_in_changes_between_members_as_percent_of_their_mean_size": 25.3}, "BEEF-vdW against rev-vdW-DF2": {"on_each_member's_sign": {"agree": 3, "disagree": 0}, "on_each_pair's_order": {"agree": 2, "disagree": 0, "too_close_to_tell": 1}, "mean_difference": 0.54, "mean_absolute_difference_as_percent_of_the_mean_size": 12.5, "mean_absolute_difference_in_changes_between_members_as_percent_of_their_mean_size": 37.3}}}, {"quantity": "the change of work function, in eV", "methods_and_checks": ["Plane-wave PAW DFT in VASP 6.6.1, at 0 K with no vibrations. rev-vdW-DF2 relaxed the structures, and r²SCAN+rVV10, optB88-vdW and BEEF-vdW are single points on those. These calculations missed our marks against measured monolayers, as their changes of work function are off by 69 to 87%, mostly too negative, and their energies are unchecked. A second, harder search of 55 random layers found a packing over 0.1 eV lower for 3 of them, by up to 0.3 eV (16%). It moved their changes of work function, which depend strongly on the packing, by about 0.14 eV (12%) on average, and by up to 1.6 eV."], "members": [{"member": "R–COOH → RCOO* + ½ H₂", "note": "A carboxylate has bent over, and binds through its carbon too, with two single C–O bonds. Its dipole is unlike the upright form's.", "rev-vdW-DF2": -0.67, "r²SCAN+rVV10": -0.84, "optB88-vdW": -0.63, "BEEF-vdW": -0.58}, {"member": "R–PO(OH)₂ → RPO₃H* + ½ H₂", "rev-vdW-DF2": -1.84, "r²SCAN+rVV10": -2.03, "optB88-vdW": -1.83, "BEEF-vdW": -1.79}, {"member": "R–SH → RS* + ½ H₂", "rev-vdW-DF2": -1.31, "r²SCAN+rVV10": -1.44, "optB88-vdW": -1.3, "BEEF-vdW": -1.24}], "agreement": {"margin": 0.3, "all methods": {"on_each_member's_sign": {"agree": 3, "disagree": 0}, "on_each_pair's_order": {"agree": 3, "disagree": 0}}, "r²SCAN+rVV10 against rev-vdW-DF2": {"on_each_member's_sign": {"agree": 3, "disagree": 0}, "on_each_pair's_order": {"agree": 3, "disagree": 0}, "mean_difference": -0.163, "mean_absolute_difference_as_percent_of_the_mean_size": 12.8, "mean_absolute_difference_in_changes_between_members_as_percent_of_their_mean_size": 5.1}, "optB88-vdW against rev-vdW-DF2": {"on_each_member's_sign": {"agree": 3, "disagree": 0}, "on_each_pair's_order": {"agree": 3, "disagree": 0}, "mean_difference": 0.02, "mean_absolute_difference_as_percent_of_the_mean_size": 1.6, "mean_absolute_difference_in_changes_between_members_as_percent_of_their_mean_size": 2.6}, "BEEF-vdW against rev-vdW-DF2": {"on_each_member's_sign": {"agree": 3, "disagree": 0}, "on_each_pair's_order": {"agree": 3, "disagree": 0}, "mean_difference": 0.07, "mean_absolute_difference_as_percent_of_the_mean_size": 5.5, "mean_absolute_difference_in_changes_between_members_as_percent_of_their_mean_size": 3.4}}}]}